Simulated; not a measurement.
{"formula": "Sc3MnSi3", "space_group": "C2/m", "property": "orbital make-up of the electronic states", "method": {"name": "r²SCAN, with Löwdin's projections of the states", "program": "our DFT code", "known_error": "In our tests on 61 crystals, our DFT code and VASP agreed within 0.05 eV on a centre and 1 point on a share nine times in ten, but another choice of orbitals often changes a share by 10 to 60% of itself, and typically moves a centre by 0.1 eV, or by 0.3 for an early metal's d and 0.7 for a metal's p."}, "notes": ["Our DFT code projects the states on free atoms' orbitals, made orthogonal by Löwdin's method, and our own script averages over energy, so counts and shares are approximate.", "A shell's centre is the mean energy of the middle 80% of its filled states, over all its element's atoms, and its marks are the means around their 10% and 90% points. Its count includes its share of the bonds, so a formally empty shell has one too.", "Energies are from the Fermi level, and states are counted down to −12 eV, or −17 for Sc 3d and Si 3p. A shell may have gaps between its marks, so its centre is a mean and needn't be a level. Weight in a distant band can pull a mark far out, and the centre too.", "Densities of states are of both spins, and are converged to about 5%, except beside narrow peaks and in dips. Those at the Fermi level are averaged over about 0.1 eV, so beside a steep edge they take in its tail.", "The rest of the states lies in shells that aren't named, such as most elements' outer s, or in no orbital, as between the atoms. Most metals' empty p shells aren't projected on, so their neighbours' counts and shares take in part of that weight.", "The d shell of Sc is wide enough to take in part of the neighbours' states, so its weight in the filled states and at the Fermi level can be too high.", "The remaining notes are on the crystal's structure and ground state.", "r²SCAN can give a metal moments that are too large, or that the real one lacks, and can choose the wrong order."], "values": {"filled_shells": {"Sc 3d": {"electrons_per_atom": 1.9, "centre_eV": -1.84, "lower_mark_eV": -5.8, "upper_mark_eV": -0.3}, "Mn 3d": {"electrons_per_atom": 5.8, "centre_eV": -2.68, "lower_mark_eV": -4.2, "upper_mark_eV": -0.8}, "Si 3p": {"electrons_per_atom": 3.2, "centre_eV": -3.14, "lower_mark_eV": -6.3, "upper_mark_eV": -1.2}}, "states_at_the_fermi_level_per_eV_per_atom": 0.56, "mean_states_per_eV_per_atom_in_ranges_from_the_fermi_level": {"−1.5 to 0 eV": 0.54, "−0.3 to 0 eV": 0.52, "0 to 0.3 eV": 0.43, "0 to 1.5 eV": 0.62}, "shares_at_the_fermi_level_percent": {"Sc 3d": 60, "Mn 3d": 16, "Si 3p": 14, "the rest": 9}, "states_at_the_fermi_level_per_eV_per_atom_of_its_element": {"Sc 3d": 0.79, "Mn 3d": 0.64, "Si 3p": 0.18}}, "structure": {"cell": {"a": 10.089, "b": 3.996, "c": 12.872, "beta": 109.87}, "sites": [["Sc", "4i", 0.0172, 0, 0.3757], ["Sc", "4i", 0.1042, 0, 0.9227], ["Sc", "4i", 0.2398, 0, 0.2272], ["Mn", "4i", 0.2586, 0, 0.5925], ["Si", "4i", 0.3746, 0, 0.4542], ["Si", "4i", 0.386, 0, 0.9246], ["Si", "4i", 0.4652, 0, 0.7676]], "relaxed_in": "r²SCAN", "starting_structure": "a guess, made by putting other elements into another crystal's structure, and relaxing or resizing it with learned potentials"}, "ground_state": {"method": "r²SCAN", "program": "our DFT code", "energy_above_hull_meV_per_atom": 10, "magnetic_order": "antiferromagnetic"}, "notes_on_the_results": {"notes": ["Within 1.5 eV of the Fermi level the density of states, per eV and atom and averaged over about 0.1 eV, is highest (0.82) at +1.15 eV. Within 1.5 eV of the Fermi level it is lowest (0.33) at +0.25 eV."]}, "run_times": {"this_property": ["Our DFT code, r²SCAN single point with density of states (28 atoms, 300 k-points, 972-point k-mesh for the density of states, spin-polarised): 8.6 min on 16 vCPUs (AMD EPYC)."]}}